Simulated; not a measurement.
{"subject": "Diffusion of B along the coincidence interface of Rh(111) with Ti(0001)", "series": ["Solutes and the host's own atoms diffusing along the coincidence interface of Rh(111) with Ti(0001), in which the moving element changes", "Diffusion of B along interfaces of Rh (fcc), in which the liner or cap changes"], "method": "Plane-wave PAW r²SCAN, at a cutoff of 450 eV, with no spin–orbit coupling, zero-point energy, tunnelling or entropy. The periodic cell has 148 sites and one defect, 10.7 Å from its images. Its size is fixed, as are the atoms at its second interface, 13.2 Å away through the Rh and 8.9 Å on the other side. The perfect crystal's cell has 108 sites, and meshes that are about as dense. A learned potential proposed the defect's forms and the hops between them, some of several atoms at once, from 4.5 Å into the Rh, where heights are negative, to 1.0 Å beyond the interface. The guest wasn't tried on the sites of the Ti or inside that, where it may lie lower. An optimiser of ours then relaxed on r²SCAN's forces the forms that might be lowest, and the forms and saddles of the lowest routes, aiming at 0.03 eV/Å, on 4 k-points and with a Gaussian smearing of 0.25 eV. Those runs had no spin. Hops in which atoms pass from site to site in a ring round the cell were left out. Each relaxed hop was traced from end to end, in steps that move no atom by more than about 1 Å, so a short one may have no points but its ends and its top. No frequencies were calculated. Each energy is a single point on 25 k-points, with a search for lower electronic states, extrapolated from a smearing of 0.15 eV. There the program solves a few k-points and interpolates to the rest, and the search's trials take a coarser mesh. The other methods are such single points on r²SCAN's deciding structures, on 25 k-points, scaled to their own volume of Rh: PBEsol (360 eV, lengths × 0.9943) and RPBE (360 eV, lengths × 1.0142). Lengths, charges and moments are r²SCAN's. A route is a chain of hops that carries B on without end, at least partly along the named direction, and its migration barrier is its highest point over that defect's lowest form. Each activation energy counts from the lowest state in its own cell, so where the interface binds the mover it can have a higher one than the crystal and still carry more. An activation energy adds the cost of forming that defect from the lowest state of B in the same cell, with the host's atoms taken from or given to the perfect crystal. B was made to travel only as an interstitial.", "known_errors": "In random cases without a gap, a second search, twice as hard and on another potential, changed the easiest direction's value by 0.03 eV on average (2% of the mean value), and by over 0.1 eV in 4 of 32, and the other direction's by 0.02 eV on average (1% of the mean value), and by over 0.1 eV in 3 of 32. In tests, mostly of metals' grain boundaries, a new search in a cell of about twice the area changed the easiest direction's value by 0.15 eV on average (8% of the mean value), and by over 0.1 eV in 7 of 12, and the other direction's by 0.13 eV on average (6% of the mean value), and by over 0.1 eV in 3 of 11. One ordered boundary or interface at 0 K isn't a real one, which is more disordered and has many routes.", "lab_check": "This sort missed its lab check, of activation energies along wires' interfaces. Differences between liners or caps were off by 0.39 eV, or 128% of their measured size. Real liners and caps are often amorphous, and ours are crystals.", "clean_interface": {"method": "r²SCAN", "surface_cells_of_wire_and_partner": [16, 13], "angle_between_their_shortest_lattice_vectors_deg": 13.9, "wire_strain_percent": 0, "partner_principal_strains_percent": [1.6, 1.6], "wire_thickness_A": 13.2, "partner_thickness_A": 9.0, "wire_atoms_in_a_full_layer": 16, "wire_atoms_added_at_the_interface": 0, "wires_outer_layers": [{"atoms": 16, "spacing_from_the_partners_first_layer_A": 2.08}], "pairs_across_the_interface": {"Rh-Ti": {"shortest_A": 2.28, "within_3.62_A": {"pairs_per_nm2": 54.0, "mean_A": 2.86}}}, "work_of_separation_J_m2": 5.47, "work_of_parting_one_layer_within_the_wire_J_m2": 3.25, "found_by": "learned potentials' searches over translations and the number of the wire's atoms, with the lowest forms relaxed in r²SCAN. The orientation and termination were chosen, and the interface was kept sharp."}, "doubts": ["Some of these results are doubtful; see the notes after them."], "in_the_perfect_crystal": [{"defect": "B on a site", "searched": {"PET-MAD": {"starts": 5, "forms": 1}, "r²SCAN": {"forms": 1}}, "forms": [{"form": "A", "B": {"neighbours_A": {"Rh": [2.03, 2.03, 2.03, 2.03]}, "next_atom_beyond_those_A": 2.49, "Voronoi_volume_A3": 12.1, "from_the_nearest_Rh_site_A": 1.3, "Bader_charge_e": 0.33}, "over_the_lowest_form_eV": {"r²SCAN": 0.0}}], "lowest_form_over_the_lowest_state_of_B_here_eV": {"r²SCAN": 1.23, "PBEsol": 1.35, "RPBE": 1.25}}, {"defect": "B as an interstitial", "searched": {"PET-MAD": {"starts": 23, "forms": 2, "paths": 8}, "r²SCAN": {"forms": 2, "paths": 1, "further_tops_looked_at": 4}}, "forms": [{"form": "A", "B": {"neighbours_A": {"Rh": [2.03, 2.03, 2.03, 2.03, 2.03, 2.03]}, "next_atom_beyond_those_A": 3.32, "Voronoi_volume_A3": 8.3, "Bader_charge_e": 0.31}, "over_the_lowest_form_eV": {"r²SCAN": 0.0}}], "lowest_form_over_the_lowest_state_of_B_here_eV": {"r²SCAN": 0.0, "PBEsol": 0.0, "RPBE": 0.0}, "main_hops": [{"hop": 1, "between_forms": ["A", "A"], "atoms_that_move_A": [["B", 2.69]], "B_at_the_top": {"neighbours_A": {"Rh": [1.88, 1.88, 1.88, 1.98]}, "next_atom_beyond_those_A": 2.97, "Voronoi_volume_A3": 10.0, "Bader_charge_e": 0.87}, "top_over_its_two_ends_eV": {"r²SCAN": [2.17, 2.17]}, "top_over_the_lowest_form_eV": {"r²SCAN": 2.17}}], "lowest_route_in_any_direction": {"hops_in_a_repeat": 1, "repeat_A": 2.69, "highest_hop": 1, "migration_barrier_eV": {"r²SCAN": 2.17, "PBEsol": 2.31, "RPBE": 2.04}}}], "at_the_interface": [{"defect": "B on a site", "searched": {"PET-MAD": {"starts": 28, "forms": 9}, "r²SCAN": {"forms": 2}}, "forms": [{"form": "A", "B": {"height_A": -1.81, "neighbours_A": {"Rh": [2.03, 2.1, 2.13, 2.17, 2.28], "Ti": [2.4]}, "next_atom_beyond_those_A": 2.73, "Voronoi_volume_A3": 10.3, "from_the_nearest_Rh_site_A": 0.98}, "host_atoms_well_off_their_sites": 2, "over_the_lowest_form_eV": {"r²SCAN": 0.0}}], "lowest_form_over_the_lowest_state_of_B_here_eV": {"r²SCAN": 0.87, "PBEsol": 0.86, "RPBE": 0.87}}, {"defect": "B as an interstitial", "searched": {"PET-MAD": {"starts": 112, "forms": 33, "paths": 754}, "r²SCAN": {"forms": 6, "paths": 5, "further_tops_looked_at": 48}}, "forms": [{"form": "A", "B": {"height_A": -2.17, "neighbours_A": {"Rh": [2.01, 2.02, 2.03, 2.06, 2.07, 2.09]}, "next_atom_beyond_those_A": 3.28, "Voronoi_volume_A3": 8.6}, "over_the_lowest_form_eV": {"r²SCAN": 0.0}}, {"form": "B", "B": {"height_A": -2.19, "neighbours_A": {"Rh": [2.01, 2.03, 2.03, 2.06, 2.07, 2.08]}, "next_atom_beyond_those_A": 3.29, "Voronoi_volume_A3": 8.6}, "over_the_lowest_form_eV": {"r²SCAN": 0.09}}, {"form": "C", "B": {"height_A": -2.18, "neighbours_A": {"Rh": [2.0, 2.03, 2.05, 2.06, 2.07, 2.08]}, "next_atom_beyond_those_A": 3.24, "Voronoi_volume_A3": 8.6}, "over_the_lowest_form_eV": {"r²SCAN": 0.09}}, {"form": "D", "B": {"height_A": -2.2, "neighbours_A": {"Rh": [2.01, 2.01, 2.01, 2.07, 2.07, 2.07]}, "next_atom_beyond_those_A": 3.33, "Voronoi_volume_A3": 8.5}, "over_the_lowest_form_eV": {"r²SCAN": 0.25}}, {"form": "E", "B": {"height_A": -2.22, "neighbours_A": {"Rh": [1.99, 2.03, 2.04, 2.04, 2.06, 2.08]}, "next_atom_beyond_those_A": 3.26, "Voronoi_volume_A3": 8.5}, "over_the_lowest_form_eV": {"r²SCAN": 0.25}}], "lowest_form_over_the_lowest_state_of_B_here_eV": {"r²SCAN": 0.0, "PBEsol": 0.0, "RPBE": 0.0}, "main_hops": [{"hop": 1, "between_forms": ["C", "E"], "atoms_that_move_A": [["B", 2.72]], "B_at_the_top": {"height_A": -2.11, "neighbours_A": {"Rh": [1.9, 1.93, 2.12, 2.14, 2.3]}, "next_atom_beyond_those_A": 2.51, "Voronoi_volume_A3": 9.8}, "top_over_its_two_ends_eV": {"r²SCAN": [1.35, 1.19]}, "top_over_the_lowest_form_eV": {"r²SCAN": 1.44}}, {"hop": 2, "between_forms": ["E", "E"], "atoms_that_move_A": [["B", 2.73]], "B_at_the_top": {"height_A": -2.04, "neighbours_A": {"Rh": [1.9, 1.93, 2.19, 2.22, 2.26, 2.3]}, "next_atom_beyond_those_A": 2.89, "Voronoi_volume_A3": 9.6}, "top_over_its_two_ends_eV": {"r²SCAN": [1.27, 1.27]}, "top_over_the_lowest_form_eV": {"r²SCAN": 1.53}}, {"hop": 3, "between_forms": ["D", "C"], "atoms_that_move_A": [["B", 2.61]], "B_at_the_top": {"height_A": -2.1, "neighbours_A": {"Rh": [1.94, 1.98, 1.99, 2.11]}, "next_atom_beyond_those_A": 2.6, "Voronoi_volume_A3": 10.4}, "top_over_its_two_ends_eV": {"r²SCAN": [1.31, 1.47]}, "top_over_the_lowest_form_eV": {"r²SCAN": 1.56}}], "lowest_route_along_[-101]": {"hops_in_a_repeat": 5, "repeat_A": {"[-101]": 10.75, "[1-21]": 0.0}, "highest_hop": 3, "migration_barrier_eV": {"r²SCAN": 1.56, "PBEsol": 1.53, "RPBE": 1.51}}, "lowest_route_along_[1-21]": {"hops_in_a_repeat": 5, "repeat_A": {"[-101]": 5.37, "[1-21]": 9.31}, "highest_hop": 3, "migration_barrier_eV": {"r²SCAN": 1.56, "PBEsol": 1.53, "RPBE": 1.51}}}], "result": {"in the perfect crystal": {"carried_in_r²SCAN_by": "B as an interstitial", "activation_energy_eV": {"r²SCAN": 2.17, "PBEsol": 2.31, "RPBE": 2.04}}, "along [-101]": {"carried_in_r²SCAN_by": "B as an interstitial", "activation_energy_eV": {"r²SCAN": 1.56, "PBEsol": 1.53, "RPBE": 1.51}}, "along [1-21]": {"carried_in_r²SCAN_by": "B as an interstitial", "activation_energy_eV": {"r²SCAN": 1.56, "PBEsol": 1.53, "RPBE": 1.51}}, "segregation_energy_eV_negative_if_bound": {"r²SCAN": -0.24, "PBEsol": -0.3, "RPBE": -0.21}, "easiest_top_over_the_lowest_state_in_the_perfect_crystal_eV": {"r²SCAN": 1.32, "PBEsol": 1.23, "RPBE": 1.29}, "easiest_direction_less_the_perfect_crystal_eV": {"r²SCAN": -0.61, "PBEsol": -0.77, "RPBE": -0.54}, "agreement": "The methods agree on the sign. In r²SCAN, PBEsol and RPBE the activation energy is lower along the interface. They span 0.23 eV, or 30% of the largest.", "with_the_segregation_energy_counted": {"about": "That difference plus the segregation energy is the change in the activation energy of the flux of B, while it's dilute and in equilibrium with the perfect crystal. A strongly bound one soon fills its sites, and then gains less.", "easiest_direction_less_the_perfect_crystal_eV": {"r²SCAN": -0.85, "PBEsol": -1.08, "RPBE": -0.75}, "agreement": "The methods agree on the sign. In r²SCAN, PBEsol and RPBE that flux has a lower activation energy along the interface. They span 0.33 eV, or 31% of the largest."}, "log10_rates": {"about": "The common logarithm of (kT/h) exp(−E/kT), per second, with that activation energy as E. The prefactor is assumed, and entropies and correlation are left out, so it may be off by a few powers of ten.", "at_100_C": {"easiest direction": {"r²SCAN": -8.2, "PBEsol": -7.8, "RPBE": -7.5, "spread": 0.7}, "perfect crystal": {"r²SCAN": -16.4, "PBEsol": -18.3, "RPBE": -14.7, "spread": 3.6}}, "at_400_C": {"easiest direction": {"r²SCAN": 1.5, "PBEsol": 1.7, "RPBE": 1.8, "spread": 0.3}, "perfect crystal": {"r²SCAN": -3.1, "PBEsol": -4.1, "RPBE": -2.1, "spread": 2.0}}}}, "structures": {"of": "B as an interstitial, at the interface, relaxed in r²SCAN", "cell_A": [[10.749, 0.0, 0.0], [-5.3745, 9.3089, 0.0], [-5.3745, 3.103, 22.1486]], "interface_at_z_A": 11.07, "symbols": "Rh Rh Rh Rh Rh Rh Rh Rh Rh Rh Rh Rh Rh Rh Rh Rh Ti Ti Ti Ti Ti Ti Ti Ti Ti Ti Ti Ti Ti Rh Rh Rh Rh Rh Rh Rh Rh Rh Rh Rh Rh Rh Rh Rh Rh Rh Rh Rh Rh Rh Rh Rh Rh Rh Rh Rh Rh Rh Rh Rh Rh Rh Rh Rh Rh Rh Rh Rh Rh Rh Rh Rh Rh Rh Rh Rh Rh Rh Rh Rh Rh Rh Rh Rh Rh Rh Rh Rh Rh Rh Rh Rh Rh Rh Rh Rh Rh Rh Rh Rh Rh Rh Rh Rh Rh Rh Rh Rh Rh Ti Ti Ti Ti Ti Ti Ti Ti Ti Ti Ti Ti Ti Ti Ti Ti Ti Ti Ti Ti Ti Ti Ti Ti Ti Ti Ti Ti Ti Ti Ti Ti Ti Ti Ti Ti Ti Ti Ti B", "lowest_form_A": [[-0.86, 11.61, 21.18], [3.14, 4.64, 21.05], [1.65, 6.91, 21.06], [0.3, 9.24, 21.18], [-8.97, 11.44, 21.18], [-4.87, 4.57, 21.09], [-6.28, 6.89, 21.05], [-7.7, 9.12, 21.09], [-6.26, 11.46, 21.05], [-2.26, 4.45, 21.06], [-3.65, 6.91, 21.05], [-4.98, 9.18, 21.05], [-3.55, 11.61, 21.06], [0.41, 4.56, 21.03], [-1.03, 6.88, 21.05], [-2.34, 9.29, 21.09], [-7.02, 9.92, 19.0], [-3.78, 2.8, 19.01], [0.98, 9.06, 19.01], [4.85, 4.75, 19.0], [-1.35, 11.12, 19.01], [-1.98, 8.31, 19.0], [2.95, 6.89, 19.02], [2.0, 4.01, 18.99], [-4.22, 10.49, 19.02], [-4.97, 7.66, 18.94], [0.08, 6.21, 18.99], [-0.86, 3.45, 18.99], [-2.89, 5.59, 19.02], [5.78, 7.67, 1.25], [9.82, 0.72, 1.22], [8.44, 3.02, 1.18], [7.08, 5.33, 1.21], [-2.25, 7.64, 1.22], [1.78, 0.66, 1.22], [0.42, 3.01, 1.19], [-0.94, 5.33, 1.19], [0.43, 7.68, 1.19], [4.46, 0.67, 1.19], [3.09, 2.99, 1.19], [1.74, 5.35, 1.19], [3.1, 7.7, 1.21], [7.13, 0.71, 1.19], [5.76, 3.0, 1.19], [4.4, 5.33, 1.21], [-3.62, 6.89, 3.39], [-4.96, 9.23, 3.39], [-0.94, 2.25, 3.37], [-2.29, 4.57, 3.38], [-0.92, 6.89, 3.38], [-2.26, 9.21, 3.39], [1.76, 2.24, 3.38], [0.41, 4.57, 3.38], [1.76, 6.9, 3.38], [0.42, 9.22, 3.38], [4.43, 2.23, 3.38], [3.08, 4.56, 3.38], [4.43, 6.9, 3.4], [3.09, 9.24, 3.38], [7.12, 2.25, 3.38], [5.76, 4.56, 3.38], [-2.29, 6.11, 5.55], [-3.62, 8.45, 5.56], [0.42, 1.47, 5.56], [-0.93, 3.79, 5.54], [0.41, 6.12, 5.56], [-0.93, 8.45, 5.57], [3.11, 1.48, 5.57], [1.76, 3.81, 5.56], [3.09, 6.13, 5.57], [1.74, 8.46, 5.57], [5.78, 1.47, 5.57], [4.43, 3.8, 5.57], [5.77, 6.12, 5.55], [4.43, 8.46, 5.56], [8.48, 1.46, 5.56], [7.12, 3.79, 5.56], [-0.94, 5.42, 7.71], [-2.29, 7.66, 7.73], [-3.58, 10.01, 7.75], [0.5, 2.98, 7.72], [1.76, 5.37, 7.77], [0.4, 7.67, 7.78], [-0.93, 9.99, 7.78], [3.11, 3.05, 7.79], [4.41, 5.38, 7.76], [3.07, 7.7, 7.76], [1.75, 10.0, 7.78], [5.76, 3.03, 7.79], [-3.66, 5.33, 7.73], [-4.97, 7.68, 7.7], [-6.28, 9.98, 7.74], [-2.36, 2.97, 7.72], [0.46, 4.6, 10.2], [-1.0, 6.85, 10.07], [-2.21, 9.16, 10.02], [1.88, 2.24, 10.1], [3.08, 4.68, 10.08], [1.7, 6.96, 10.11], [0.43, 9.26, 10.07], [4.48, 2.23, 10.07], [5.71, 4.59, 10.06], [4.42, 7.02, 9.97], [3.13, 9.33, 10.03], [7.09, 2.24, 10.11], [-2.39, 4.57, 10.17], [-3.68, 6.87, 9.89], [-4.86, 9.22, 9.94], [-0.82, 2.17, 10.16], [-2.17, 2.17, 12.17], [-4.1, 4.26, 12.21], [0.39, 10.71, 12.19], [4.59, 6.27, 12.12], [3.68, 3.49, 12.1], [-2.59, 10.07, 12.13], [2.47, 8.47, 12.11], [1.7, 5.66, 12.23], [0.74, 2.86, 12.18], [-5.53, 9.29, 12.14], [-0.34, 7.89, 12.1], [-1.18, 5.08, 12.2], [-3.21, 7.22, 12.1], [-7.07, 9.8, 14.43], [-3.76, 2.62, 14.47], [0.85, 9.05, 14.43], [4.91, 4.72, 14.43], [-1.26, 11.19, 14.43], [-2.02, 8.35, 14.4], [2.94, 6.94, 14.4], [2.07, 4.01, 14.42], [-4.16, 10.46, 14.4], [-4.95, 7.61, 14.36], [0.01, 6.23, 14.43], [-0.86, 3.34, 14.42], [-2.92, 5.5, 14.41], [-7.48, 11.47, 16.76], [-4.13, 4.36, 16.73], [0.4, 10.74, 16.78], [-6.2, 6.43, 16.7], [3.72, 3.55, 16.75], [-2.54, 10.02, 16.71], [2.5, 8.57, 16.72], [1.68, 5.73, 16.75], [0.79, 2.85, 16.75], [-5.42, 9.32, 16.7], [-0.4, 7.92, 16.75], [-1.26, 5.05, 16.75], [-3.29, 7.19, 16.7], [-0.95, 3.79, 8.9]], "top_of_the_easiest_route_A": [[-0.86, 11.61, 21.18], [3.14, 4.64, 21.05], [1.65, 6.91, 21.06], [0.3, 9.24, 21.18], [-8.97, 11.44, 21.18], [-4.87, 4.57, 21.09], [-6.28, 6.89, 21.05], [-7.7, 9.12, 21.09], [-6.26, 11.46, 21.05], [-2.26, 4.45, 21.06], [-3.65, 6.91, 21.05], [-4.98, 9.18, 21.05], [-3.55, 11.61, 21.06], [0.41, 4.56, 21.03], [-1.03, 6.88, 21.05], [-2.34, 9.29, 21.09], [-7.02, 9.92, 19.0], [-3.78, 2.8, 19.01], [0.98, 9.06, 19.01], [4.85, 4.75, 19.0], [-1.35, 11.12, 19.01], [-1.98, 8.31, 19.0], [2.95, 6.89, 19.02], [2.0, 4.01, 18.99], [-4.22, 10.49, 19.02], [-4.97, 7.66, 18.94], [0.08, 6.21, 18.99], [-0.86, 3.45, 18.99], [-2.89, 5.59, 19.02], [5.78, 7.65, 1.25], [9.82, 0.71, 1.22], [8.44, 3.01, 1.18], [7.08, 5.32, 1.21], [-2.26, 7.63, 1.22], [1.78, 0.64, 1.21], [0.42, 3.0, 1.19], [-0.95, 5.31, 1.18], [0.42, 7.67, 1.18], [4.45, 0.66, 1.19], [3.09, 2.97, 1.18], [1.74, 5.34, 1.18], [3.1, 7.69, 1.21], [7.12, 0.7, 1.19], [5.76, 2.99, 1.19], [4.4, 5.31, 1.22], [-3.63, 6.86, 3.4], [-4.96, 9.21, 3.4], [-0.93, 2.24, 3.37], [-2.29, 4.55, 3.38], [-0.93, 6.86, 3.38], [-2.27, 9.19, 3.38], [1.75, 2.22, 3.38], [0.4, 4.54, 3.36], [1.75, 6.87, 3.38], [0.41, 9.2, 3.38], [4.43, 2.21, 3.38], [3.08, 4.54, 3.38], [4.42, 6.87, 3.4], [3.09, 9.22, 3.38], [7.12, 2.23, 3.37], [5.76, 4.54, 3.39], [-2.29, 6.08, 5.57], [-3.62, 8.42, 5.56], [0.42, 1.45, 5.57], [-0.93, 3.76, 5.57], [0.4, 6.06, 5.52], [-0.95, 8.41, 5.55], [3.09, 1.45, 5.55], [1.75, 3.77, 5.58], [3.07, 6.1, 5.57], [1.74, 8.43, 5.54], [5.78, 1.44, 5.55], [4.43, 3.77, 5.57], [5.77, 6.09, 5.56], [4.42, 8.43, 5.56], [8.49, 1.45, 5.52], [7.12, 3.75, 5.57], [-0.96, 5.29, 7.78], [-2.32, 7.59, 7.75], [-3.59, 9.98, 7.74], [0.42, 3.0, 7.77], [1.71, 5.33, 7.76], [0.34, 7.56, 7.73], [-0.95, 9.96, 7.76], [3.09, 3.01, 7.78], [4.4, 5.34, 7.76], [3.06, 7.66, 7.73], [1.78, 10.04, 7.74], [5.76, 3.02, 7.77], [-3.64, 5.28, 7.75], [-4.99, 7.64, 7.71], [-6.29, 9.99, 7.74], [-2.27, 2.99, 7.77], [0.39, 4.55, 10.09], [-1.03, 6.8, 10.17], [-2.29, 9.12, 9.99], [1.83, 2.19, 10.08], [3.04, 4.66, 10.04], [1.67, 7.0, 10.04], [0.36, 9.28, 10.89], [4.43, 2.19, 10.06], [5.64, 4.52, 10.07], [4.37, 6.98, 9.94], [3.1, 9.31, 10.04], [7.08, 2.25, 10.03], [-2.33, 4.47, 10.08], [-3.72, 6.78, 9.96], [-4.91, 9.17, 9.93], [-0.85, 2.19, 10.05], [-2.13, 2.21, 12.08], [-3.96, 4.52, 12.13], [0.45, 11.22, 12.3], [4.57, 6.34, 12.11], [3.62, 3.57, 12.11], [-2.28, 10.11, 12.13], [2.49, 8.49, 12.15], [1.64, 5.68, 12.11], [0.77, 2.89, 12.12], [-5.51, 9.38, 12.12], [-0.52, 7.69, 12.37], [-1.18, 5.03, 12.2], [-3.28, 7.41, 12.12], [-7.08, 9.87, 14.42], [-3.62, 2.78, 14.48], [0.84, 9.18, 14.4], [4.97, 4.74, 14.4], [-1.29, 11.27, 14.49], [-2.15, 8.43, 14.5], [2.89, 6.91, 14.39], [2.06, 4.08, 14.4], [-4.11, 10.52, 14.37], [-5.01, 7.63, 14.37], [0.08, 6.17, 14.5], [-0.82, 3.32, 14.4], [-2.87, 5.65, 14.4], [-7.46, 11.48, 16.76], [-4.13, 4.4, 16.73], [0.43, 10.76, 16.76], [-6.21, 6.44, 16.7], [3.74, 3.6, 16.76], [-2.56, 10.06, 16.74], [2.5, 8.58, 16.7], [1.7, 5.73, 16.77], [0.81, 2.87, 16.74], [-5.39, 9.35, 16.68], [-0.38, 7.95, 16.72], [-1.27, 5.05, 16.75], [-3.31, 7.2, 16.73], [5.92, -0.22, 8.97]]}, "notes_on_the_results": {"doubts": ["For B on a site, at the interface: in its lowest form the two sides have sheared by 0.4 Å, which one defect couldn't do to a wide interface, so its energy depends on the cell's coverage.", "For B on a site, at the interface: the host can rebuild around it into a structure that is 0.57 eV lower in r²SCAN, at the relaxations' settings. That was set aside, so its forms here are only metastable."]}, "run_times": ["search for forms and paths on the learned potential PET-MAD, 19 runs (108 to 149 atoms): 1 to 2,068 s each on 8 vCPUs (AMD EPYC, AMD EPYC 9755, Intel Xeon).", "search for forms and paths on the learned potential PET-MAD, 2 runs (148 to 149 atoms): 22 to 5,023 s each on 16 vCPUs (AMD EPYC 9755, Intel Xeon).", "force constants on the learned potential PET-MAD, from which DFT's optimiser starts, 10 runs (148 to 149 atoms): 46 to 226 s each on 8 vCPUs (AMD EPYC, AMD EPYC 9755, Intel Xeon).", "r²SCAN relaxations of forms, paths and saddles in the DFT code, 15 runs (148 to 149 atoms): 15 to 193 s each on one H100.", "r²SCAN single point, with a search for lower electronic states, in the DFT code, 12 runs (108 to 149 atoms): 33 to 101 s each on one H100.", "PBEsol stresses of the perfect crystal, for its lattice, in the DFT code (1 atoms): 6 s on 16 vCPUs (AMD EPYC).", "PBEsol single point, with a search for lower electronic states, in the DFT code, 4 runs (148 to 149 atoms): 31 to 38 s each on one H100.", "RPBE stresses of the perfect crystal, for its lattice, in the DFT code (1 atoms): 5 s on 16 vCPUs (AMD EPYC).", "RPBE single point, with a search for lower electronic states, in the DFT code, 4 runs (148 to 149 atoms): 35 to 40 s each on one H100.", "r²SCAN single point, with a search for lower electronic states, in the DFT code, 2 runs (108 to 148 atoms): 39 to 92 s each on one H200.", "PBEsol single point, with a search for lower electronic states, in the DFT code (148 atoms): 46 s on one H200.", "RPBE single point, with a search for lower electronic states, in the DFT code (148 atoms): 53 s on one H200.", "r²SCAN relaxations of forms, paths and saddles in the DFT code, 5 runs (108 to 109 atoms): 263 to 1,301 s each on 8 vCPUs (AMD EPYC, Intel Xeon).", "PBEsol single point, with a search for lower electronic states, in the DFT code, 4 runs (108 to 109 atoms): 139 to 710 s each on 8 vCPUs (AMD EPYC, Intel Xeon).", "RPBE single point, with a search for lower electronic states, in the DFT code, 4 runs (108 to 109 atoms): 259 to 417 s each on 8 vCPUs (AMD EPYC, Intel Xeon)."]}